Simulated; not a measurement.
{"material": "P-3m1 SrMg₂N₂(0001) on F-43m CdSe(110)", "family": "junctions of semiconductors and insulators", "design": {"substrate": "CdSe F-43m", "film": "SrMg2N2", "fit": 1}, "method": "One abrupt interface between two stoichiometric slabs in vacuum, at 0 K, with the film strained to the substrate. Each crystal was relaxed beforehand in r²SCAN+rVV10 in VASP. The learned potential PET-MAD ranked its faces and endings, and with D3 chose the arrangement, and but for a ferromagnet set the film's thinning and inner displacements and each slab's far face, which DFT holds as they are. r²SCAN+rVV10 in our DFT code (PAW, 480 eV, dipole correction) relaxed up to 6 Å on each side of the interface, and the same atoms of each slab alone, for up to three pairs of endings. The values are those of the pair with the highest work of separation less what its two cuts cost in the potential. Band edges are those of the unstrained bulk crystals in HSE06, plus any spin–orbit shift from r²SCAN in VASP, lined up by the atoms' potentials in each slab's middle, and followed to the interface along any field there.", "check_against_measurements": {"summary": "The valence offsets were compared with published measurements on 103 pairs, whatever face was measured, and the conduction offsets on 40, many of them derived from measured gaps. They were 0.91 and 0.93 eV off (root mean square). Half of the valence offsets were within 0.38 eV, but 19 missed by over 1 eV, and the worst by 3.9 eV. Sorted afterwards, those with a face that is said to be made neutral by a partly filled plane, or with a warning of a field, did no better than predicting no change, and those with a gap of over 6 eV were about 1.2 eV off. The work and the dipole are unchecked. About a fifth of the library was added after this comparison: most of its magnets, ordered alloys and semimetals, every crystal of over 24 atoms, and those with Pr, Nd or a noble gas.", "properties": {"valence offset": {"bar": "missed, with a mean error in a change of 0.92 eV, against a bar of 0.35 and 1.76 for predicting no change", "least_change_taken_as_resolved": "0.95 eV"}, "conduction offset": {"bar": "missed, with a mean error in a change of 0.70 eV, against a bar of 0.35 and 1.42 for predicting no change", "least_change_taken_as_resolved": "0.95 eV"}}}, "known_limit": "Our DFT code often warns that a k-mesh, which is shifted off Γ, lacks the crystal's symmetry. For 107 bulk crystals with that warning, the HSE06 gaps were within 0.1 eV of VASP's. Its effect on the slabs is untested.", "warnings": ["Nothing tests whether the two crystals would react, or whether this interface could be grown. Other faces, endings or oxygen contents can give very different values."], "caution": "Some of these results are doubtful; see the notes after them.", "substrate": {"formula": "CdSe", "space_group": "F-43m", "lattice_lengths_A": [6.111, 6.111, 6.111], "face": "(110)", "cells_in_the_ending": 1, "outer_planes_before_relaxing": "CdSe, CdSe at 2.2 Å", "hse06_gap_eV": 1.39, "spin_orbit_coupling_included": true, "bare_ionisation_energy_eV": 6.18, "bare_electron_affinity_eV": 4.79}, "film": {"formula": "SrMg2N2", "space_group": "P-3m1", "lattice_lengths_A": [3.603, 3.603, 6.334], "face": "(0001)", "cells_in_the_ending": 1, "outer_planes_before_relaxing": "Mg, N at 0.6 Å, Sr at 2.3 Å", "hse06_gap_eV": 2.95, "spin_orbit_coupling_included": true, "bare_ionisation_energy_eV": 3.68, "bare_electron_affinity_eV": 0.73}, "fit": "10 cells of SrMg₂N₂(0001) on 4 of CdSe(110), with [1-100] along [001], in 105.6 Å² and 238 atoms; the film is strained by −2.1% and −4.0% in the plane and +1.9% along its normal", "values": {"valence_offset_eV": 0.65, "conduction_offset_eV": 2.21, "work_of_separation_J_per_m2": 0.67, "shortest_distance_across_A": 2.3, "interface_dipole_eV": -1.85, "alignment": "staggered (type II), with the lower conduction edge in CdSe and the higher valence edge in SrMg₂N₂"}, "standard_errors": {"valence_offset_eV": 0.2, "conduction_offset_eV": 0.2}, "definitions": {"valence_offset_eV": "The film's valence edge less the substrate's.", "conduction_offset_eV": "The film's conduction edge less the substrate's.", "work_of_separation_J_per_m2": "The energy to part the interface into two relaxed slabs, with the film still strained.", "shortest_distance_across_A": "The shortest distance between an atom of the substrate and one of the film.", "interface_dipole_eV": "How far joining raises the film's levels against the substrate's, from where a common vacuum level puts them.", "standard_errors": "Rough allowances for tied endings, a field in a slab or charge in r²SCAN's bands. They aren't statistical, and leave out the method's own error."}, "search": ["the learned potential PET-MAD, with D3's dispersion, relaxed 32 placings, and has a work of separation of 0.82 J/m² for this one", "CdSe ends, before relaxing and in one cell of its face, in CdSe, CdSe at 2.2 Å", "SrMg₂N₂ ends, before relaxing and in one cell of its face, in Mg, N at 0.6 Å, Sr at 2.3 Å"], "other_endings": [], "bonding": "shortest distance across 2.30 Å (N–Cd, the film's atom first); contacts within 1.17 times their covalent radii and 0.7 Å of both atoms' shortest: N–Cd 2.8 per nm² at 2.30–2.32 Å, Mg–Se 3.8 per nm² at 2.61–2.73 Å, Mg–Cd 4.7 per nm² at 2.84–2.98 Å", "structure": {"cell_A": [[0.0, 6.111, 0.0], [-17.284, 0.0, 0.0], [0.0, 0.0, 56.0]], "symbols": "Cd Se Cd Se Cd Se Cd Se Cd Se Cd Se Cd Se Cd Se Cd Se Cd Se Cd Se Cd Se Cd Se Cd Se Cd Se Cd Se Cd Se Cd Se Cd Se Cd Se Cd Se Cd Se Cd Se Cd Se Cd Se Cd Se Cd Se Cd Se Cd Se Cd Se Cd Se Cd Se Cd Se Cd Se Cd Se Cd Se Cd Se Cd Se Cd Se Cd Se Cd Se Cd Se Cd Se Cd Se Mg N Sr N Mg Mg N Sr N Mg Mg N Sr N Mg Mg N Sr N Mg Mg N Sr N Mg Mg N Sr N Mg Mg N Sr N Mg Mg N Sr N Mg Mg N Sr N Mg Mg N Sr N Mg Mg N Sr N Mg Mg N Sr N Mg Mg N Sr N Mg Mg N Sr N Mg Mg N Sr N Mg Mg N Sr N Mg Mg N Sr N Mg Mg N Sr N Mg Mg N Sr N Mg Mg N Sr N Mg Mg N Sr N Mg Mg N Sr N Mg Mg N Sr N Mg Mg N Sr N Mg Mg N Sr N Mg Mg N Sr N Mg Mg N Sr N Mg Mg N Sr N Mg Mg N Sr N Mg Mg N Sr N Mg", "substrate_atoms": 88, "positions_from_the_learned_potential_A": [[-12.96, 0.48, 7.82], [-10.8, 1.69, 7.09], [-10.8, 3.07, 9.31], [-12.96, 4.6, 9.48], [-12.96, 0.04, 11.64], [-10.8, 1.57, 11.55], [-10.8, 3.06, 13.75], [-12.96, 4.58, 13.75], [-12.96, 0.0, 15.91], [-10.8, 1.53, 15.91], [-10.8, 3.06, 18.07], [-12.96, 4.58, 18.07], [-12.96, 0.0, 20.23], [-10.8, 1.53, 20.23], [-10.8, 3.06, 22.39], [-12.96, 4.58, 22.39], [-12.99, 0.01, 24.53], [-10.81, 1.51, 24.51], [-10.77, 3.08, 26.57], [-12.89, 4.64, 26.77], [-12.56, 5.94, 29.02], [-10.68, 1.77, 28.84], [-8.64, 0.48, 7.82], [-6.48, 1.69, 7.09], [-6.48, 3.07, 9.31], [-8.64, 4.6, 9.48], [-8.64, 0.04, 11.64], [-6.48, 1.57, 11.55], [-6.48, 3.06, 13.75], [-8.64, 4.58, 13.75], [-8.64, 0.0, 15.91], [-6.48, 1.53, 15.91], [-6.48, 3.06, 18.07], [-8.64, 4.58, 18.07], [-8.64, 0.0, 20.23], [-6.48, 1.53, 20.23], [-6.48, 3.06, 22.39], [-8.64, 4.58, 22.39], [-8.65, 0.01, 24.52], [-6.49, 1.51, 24.51], [-6.53, 3.08, 26.57], [-8.65, 4.67, 26.76], [-8.67, 6.0, 29.0], [-6.66, 1.78, 28.84], [-4.32, 0.48, 7.82], [-2.15, 1.69, 7.09], [-2.16, 3.07, 9.31], [-4.32, 4.6, 9.48], [-4.32, 0.04, 11.64], [-2.16, 1.57, 11.55], [-2.16, 3.06, 13.75], [-4.32, 4.58, 13.75], [-4.32, 0.0, 15.91], [-2.16, 1.53, 15.91], [-2.16, 3.06, 18.07], [-4.32, 4.58, 18.07], [-4.32, 0.0, 20.23], [-2.16, 1.53, 20.23], [-2.16, 3.06, 22.39], [-4.32, 4.58, 22.39], [-4.3, 0.01, 24.53], [-2.15, 1.53, 24.55], [-2.31, 3.08, 26.69], [-4.42, 4.64, 26.77], [-4.78, 5.94, 29.02], [-2.38, 1.35, 28.68], [-17.28, 0.48, 7.82], [-15.12, 1.69, 7.09], [-15.12, 3.07, 9.31], [-17.28, 4.6, 9.48], [-17.28, 0.04, 11.64], [-15.12, 1.57, 11.55], [-15.12, 3.06, 13.75], [0.0, 4.58, 13.75], [0.0, 0.0, 15.91], [-15.12, 1.53, 15.91], [-15.12, 3.06, 18.07], [0.0, 4.58, 18.07], [0.0, 0.0, 20.23], [-15.12, 1.53, 20.23], [-15.12, 3.06, 22.39], [0.0, 4.58, 22.39], [-0.01, 6.07, 24.54], [-15.15, 1.52, 24.55], [-15.0, 3.08, 26.69], [-0.01, 4.42, 26.68], [-0.02, 0.42, 28.18], [-14.95, 1.36, 28.68], [-8.67, 5.62, 48.91], [-6.95, 4.6, 48.3], [-6.94, 0.52, 46.52], [-8.67, 5.63, 44.69], [-6.95, 4.6, 44.14], [-8.67, 5.63, 42.44], [-6.95, 4.6, 41.87], [-6.94, 0.53, 40.06], [-8.67, 5.63, 38.25], [-6.95, 4.6, 37.69], [-8.67, 5.65, 35.98], [-6.95, 4.63, 35.43], [-6.93, 0.57, 33.58], [-8.67, 5.65, 31.32], [-6.9, 4.49, 31.08], [-12.13, 5.62, 48.91], [-10.4, 4.6, 48.3], [-10.39, 0.52, 46.52], [-12.13, 5.63, 44.69], [-10.4, 4.6, 44.14], [-12.13, 5.63, 42.44], [-10.4, 4.6, 41.87], [-10.4, 0.53, 40.06], [-12.13, 5.63, 38.25], [-10.4, 4.6, 37.69], [-12.14, 5.64, 35.98], [-10.4, 4.63, 35.43], [-10.41, 0.57, 33.59], [-12.21, 5.63, 31.29], [-10.45, 4.5, 31.08], [-10.4, 2.56, 48.91], [-8.67, 1.54, 48.3], [-8.66, 3.57, 46.52], [-10.4, 2.57, 44.69], [-8.67, 1.54, 44.14], [-10.4, 2.58, 42.44], [-8.67, 1.54, 41.87], [-8.67, 3.59, 40.06], [-10.4, 2.57, 38.25], [-8.67, 1.54, 37.69], [-10.4, 2.59, 35.96], [-8.67, 1.54, 35.37], [-8.67, 3.64, 33.63], [-10.4, 2.64, 32.09], [-8.68, 1.75, 31.14], [-15.59, 5.62, 48.91], [-13.86, 4.6, 48.3], [-13.85, 0.52, 46.52], [-15.59, 5.63, 44.69], [-13.86, 4.6, 44.14], [-15.59, 5.63, 42.44], [-13.86, 4.6, 41.87], [-13.86, 0.53, 40.06], [-15.59, 5.63, 38.25], [-13.86, 4.6, 37.69], [-15.59, 5.63, 35.98], [-13.85, 4.6, 35.45], [-13.88, 0.54, 33.56], [-15.61, 5.6, 31.94], [-14.01, 4.51, 31.2], [-13.86, 2.56, 48.91], [-12.13, 1.54, 48.3], [-12.12, 3.57, 46.52], [-13.86, 2.57, 44.69], [-12.13, 1.54, 44.14], [-13.86, 2.58, 42.44], [-12.13, 1.54, 41.87], [-12.13, 3.59, 40.06], [-13.86, 2.57, 38.25], [-12.13, 1.54, 37.69], [-13.86, 2.57, 35.98], [-12.11, 1.55, 35.39], [-12.16, 3.6, 33.64], [-13.84, 2.58, 32.0], [-12.1, 1.73, 31.15], [-1.76, 5.62, 48.91], [-0.03, 4.6, 48.3], [-0.02, 0.52, 46.52], [-1.76, 5.63, 44.69], [-0.03, 4.6, 44.14], [-1.76, 5.63, 42.44], [-0.03, 4.6, 41.87], [-0.03, 0.53, 40.06], [-1.76, 5.63, 38.25], [-0.03, 4.6, 37.69], [-1.76, 5.63, 35.98], [-0.03, 4.59, 35.48], [-0.03, 0.54, 33.58], [-1.74, 5.6, 31.94], [-0.03, 4.56, 31.27], [-0.03, 2.56, 48.91], [-15.59, 1.54, 48.3], [-15.58, 3.57, 46.52], [-0.03, 2.57, 44.69], [-15.59, 1.54, 44.14], [-0.03, 2.58, 42.44], [-15.59, 1.54, 41.87], [-15.59, 3.59, 40.06], [-0.03, 2.57, 38.25], [-15.59, 1.54, 37.69], [-0.03, 2.56, 36.0], [-15.58, 1.53, 35.45], [-15.61, 3.57, 33.64], [-0.03, 2.56, 31.92], [-15.58, 1.56, 31.18], [-5.22, 5.62, 48.91], [-3.49, 4.6, 48.3], [-3.48, 0.52, 46.52], [-5.22, 5.63, 44.69], [-3.49, 4.6, 44.14], [-5.22, 5.63, 42.44], [-3.49, 4.6, 41.87], [-3.49, 0.53, 40.06], [-5.22, 5.63, 38.25], [-3.49, 4.6, 37.69], [-5.21, 5.64, 35.98], [-3.5, 4.6, 35.45], [-3.45, 0.54, 33.56], [-5.14, 5.63, 31.29], [-3.34, 4.51, 31.2], [-3.49, 2.56, 48.91], [-1.76, 1.54, 48.3], [-1.75, 3.57, 46.52], [-3.49, 2.57, 44.69], [-1.76, 1.54, 44.14], [-3.49, 2.58, 42.44], [-1.76, 1.54, 41.87], [-1.76, 3.59, 40.06], [-3.49, 2.57, 38.25], [-1.76, 1.54, 37.69], [-3.49, 2.57, 35.98], [-1.77, 1.53, 35.45], [-1.73, 3.57, 33.65], [-3.5, 2.58, 32.0], [-1.77, 1.56, 31.18], [-6.95, 2.56, 48.91], [-5.22, 1.54, 48.3], [-5.21, 3.57, 46.52], [-6.94, 2.57, 44.69], [-5.22, 1.54, 44.14], [-6.95, 2.58, 42.44], [-5.22, 1.54, 41.87], [-5.22, 3.59, 40.06], [-6.95, 2.57, 38.25], [-5.22, 1.54, 37.69], [-6.95, 2.59, 35.96], [-5.23, 1.55, 35.39], [-5.18, 3.6, 33.65], [-6.95, 2.63, 32.09], [-5.25, 1.74, 31.14]], "relaxed_positions_A": [[-12.96, 0.48, 7.82], [-10.8, 1.69, 7.09], [-10.8, 3.07, 9.31], [-12.96, 4.6, 9.48], [-12.96, 0.04, 11.64], [-10.8, 1.57, 11.55], [-10.8, 3.06, 13.75], [-12.96, 4.58, 13.75], [-12.96, 0.0, 15.91], [-10.8, 1.53, 15.91], [-10.8, 3.06, 18.07], [-12.96, 4.58, 18.07], [-12.96, 0.0, 20.23], [-10.8, 1.53, 20.23], [-10.8, 3.06, 22.39], [-12.96, 4.58, 22.39], [-13.0, -0.0, 24.56], [-10.82, 1.5, 24.49], [-10.77, 3.07, 26.58], [-12.89, 4.63, 26.76], [-12.56, 5.94, 29.03], [-10.69, 1.77, 28.83], [-8.64, 0.48, 7.82], [-6.48, 1.69, 7.09], [-6.48, 3.07, 9.31], [-8.64, 4.6, 9.48], [-8.64, 0.04, 11.64], [-6.48, 1.57, 11.55], [-6.48, 3.06, 13.75], [-8.64, 4.58, 13.75], [-8.64, 0.0, 15.91], [-6.48, 1.53, 15.91], [-6.48, 3.06, 18.07], [-8.64, 4.58, 18.07], [-8.64, 0.0, 20.23], [-6.48, 1.53, 20.23], [-6.48, 3.06, 22.39], [-8.64, 4.58, 22.39], [-8.65, 0.01, 24.54], [-6.48, 1.5, 24.49], [-6.54, 3.07, 26.58], [-8.65, 4.67, 26.74], [-8.66, 6.02, 29.01], [-6.64, 1.77, 28.83], [-4.32, 0.48, 7.82], [-2.15, 1.69, 7.09], [-2.16, 3.07, 9.31], [-4.32, 4.6, 9.48], [-4.32, 0.04, 11.64], [-2.16, 1.57, 11.55], [-2.16, 3.06, 13.75], [-4.32, 4.58, 13.75], [-4.32, 0.0, 15.91], [-2.16, 1.53, 15.91], [-2.16, 3.06, 18.07], [-4.32, 4.58, 18.07], [-4.32, 0.0, 20.23], [-2.16, 1.53, 20.23], [-2.16, 3.06, 22.39], [-4.32, 4.58, 22.39], [-4.3, -0.0, 24.56], [-2.15, 1.52, 24.54], [-2.31, 3.06, 26.71], [-4.42, 4.63, 26.76], [-4.77, 5.93, 29.03], [-2.37, 1.32, 28.67], [-17.28, 0.48, 7.82], [-15.12, 1.69, 7.09], [-15.12, 3.07, 9.31], [-17.28, 4.6, 9.48], [-17.28, 0.04, 11.64], [-15.12, 1.57, 11.55], [-15.12, 3.06, 13.75], [0.0, 4.58, 13.75], [0.0, 0.0, 15.91], [-15.12, 1.53, 15.91], [-15.12, 3.06, 18.07], [0.0, 4.58, 18.07], [0.0, 0.0, 20.23], [-15.12, 1.53, 20.23], [-15.12, 3.06, 22.39], [0.0, 4.58, 22.39], [-0.01, 6.08, 24.55], [-15.14, 1.52, 24.54], [-15.0, 3.06, 26.71], [-0.01, 4.4, 26.64], [-0.02, 0.38, 28.2], [-14.96, 1.32, 28.67], [-8.67, 5.62, 48.94], [-6.94, 4.59, 48.33], [-6.93, 0.52, 46.54], [-8.67, 5.62, 44.72], [-6.94, 4.59, 44.17], [-8.67, 5.63, 42.46], [-6.94, 4.6, 41.89], [-6.94, 0.53, 40.09], [-8.67, 5.63, 38.28], [-6.94, 4.59, 37.71], [-8.67, 5.64, 36.01], [-6.95, 4.62, 35.45], [-6.93, 0.57, 33.62], [-8.67, 5.63, 31.3], [-6.9, 4.48, 31.08], [-12.13, 5.62, 48.94], [-10.4, 4.59, 48.33], [-10.39, 0.52, 46.54], [-12.13, 5.62, 44.72], [-10.4, 4.59, 44.17], [-12.13, 5.63, 42.46], [-10.4, 4.6, 41.89], [-10.4, 0.53, 40.09], [-12.13, 5.63, 38.28], [-10.4, 4.59, 37.71], [-12.14, 5.64, 36.01], [-10.4, 4.62, 35.45], [-10.42, 0.58, 33.62], [-12.2, 5.62, 31.28], [-10.44, 4.48, 31.09], [-10.4, 2.56, 48.94], [-8.67, 1.54, 48.33], [-8.66, 3.57, 46.54], [-10.4, 2.57, 44.72], [-8.67, 1.54, 44.17], [-10.4, 2.57, 42.46], [-8.67, 1.54, 41.89], [-8.67, 3.58, 40.09], [-10.4, 2.57, 38.28], [-8.67, 1.54, 37.71], [-10.4, 2.59, 35.99], [-8.67, 1.54, 35.37], [-8.67, 3.63, 33.66], [-10.39, 2.62, 32.11], [-8.67, 1.74, 31.17], [-15.59, 5.62, 48.94], [-13.86, 4.59, 48.33], [-13.85, 0.52, 46.54], [-15.58, 5.62, 44.72], [-13.86, 4.59, 44.17], [-15.59, 5.63, 42.46], [-13.86, 4.6, 41.89], [-13.86, 0.53, 40.09], [-15.59, 5.63, 38.28], [-13.86, 4.59, 37.71], [-15.59, 5.62, 36.01], [-13.84, 4.6, 35.46], [-13.91, 0.54, 33.59], [-15.6, 5.6, 31.94], [-14.0, 4.5, 31.21], [-13.86, 2.56, 48.94], [-12.13, 1.54, 48.33], [-12.12, 3.57, 46.54], [-13.86, 2.57, 44.72], [-12.13, 1.54, 44.17], [-13.86, 2.57, 42.46], [-12.13, 1.54, 41.89], [-12.13, 3.58, 40.09], [-13.86, 2.57, 38.28], [-12.13, 1.54, 37.71], [-13.86, 2.57, 36.0], [-12.11, 1.54, 35.4], [-12.16, 3.59, 33.67], [-13.83, 2.57, 32.01], [-12.1, 1.73, 31.17], [-1.76, 5.62, 48.94], [-0.03, 4.59, 48.33], [-0.02, 0.52, 46.54], [-1.76, 5.62, 44.72], [-0.03, 4.59, 44.17], [-1.76, 5.63, 42.46], [-0.03, 4.6, 41.89], [-0.03, 0.53, 40.09], [-1.76, 5.63, 38.28], [-0.03, 4.59, 37.71], [-1.75, 5.62, 36.01], [-0.03, 4.58, 35.49], [-0.03, 0.53, 33.6], [-1.74, 5.59, 31.95], [-0.03, 4.56, 31.29], [-0.03, 2.56, 48.94], [-15.59, 1.54, 48.33], [-15.58, 3.57, 46.54], [-0.03, 2.57, 44.72], [-15.59, 1.54, 44.17], [-0.03, 2.57, 42.46], [-15.59, 1.54, 41.89], [-15.58, 3.58, 40.09], [-0.03, 2.57, 38.28], [-15.59, 1.54, 37.71], [-0.03, 2.56, 36.01], [-15.57, 1.53, 35.45], [-15.61, 3.57, 33.66], [-0.03, 2.55, 31.94], [-15.58, 1.55, 31.19], [-5.22, 5.62, 48.94], [-3.49, 4.59, 48.33], [-3.48, 0.52, 46.54], [-5.21, 5.62, 44.72], [-3.49, 4.59, 44.17], [-5.22, 5.63, 42.46], [-3.49, 4.6, 41.89], [-3.49, 0.53, 40.09], [-5.21, 5.63, 38.28], [-3.49, 4.59, 37.71], [-5.21, 5.64, 36.01], [-3.5, 4.6, 35.46], [-3.44, 0.54, 33.59], [-5.14, 5.62, 31.28], [-3.34, 4.5, 31.22], [-3.49, 2.56, 48.94], [-1.76, 1.54, 48.33], [-1.75, 3.57, 46.54], [-3.48, 2.57, 44.72], [-1.76, 1.54, 44.17], [-3.49, 2.57, 42.46], [-1.76, 1.54, 41.89], [-1.76, 3.58, 40.09], [-3.49, 2.57, 38.28], [-1.76, 1.54, 37.71], [-3.48, 2.57, 36.0], [-1.77, 1.53, 35.45], [-1.73, 3.57, 33.66], [-3.51, 2.57, 32.01], [-1.76, 1.55, 31.19], [-6.94, 2.56, 48.94], [-5.22, 1.54, 48.33], [-5.2, 3.57, 46.54], [-6.94, 2.57, 44.72], [-5.21, 1.54, 44.17], [-6.94, 2.57, 42.46], [-5.22, 1.54, 41.89], [-5.21, 3.58, 40.09], [-6.94, 2.57, 38.28], [-5.21, 1.54, 37.71], [-6.95, 2.59, 35.99], [-5.23, 1.54, 35.4], [-5.18, 3.59, 33.67], [-6.95, 2.62, 32.11], [-5.25, 1.72, 31.16]], "largest_force_eV_per_A": 0.037}, "notes_on_the_results": {"warnings": ["In r²SCAN's narrower gaps the two crystals' bands overlap, so charge that passes between them may make the offsets too small."]}, "run_times": ["structure search with the learned potential PET-MAD and D3 (238 atoms): 327 s on 16 vCPUs (Intel Xeon).", "r²SCAN+rVV10 potentials and edges of a bulk crystal in our DFT code, 2 runs (2 to 5 atoms): 6 s each on 16 vCPUs (AMD EPYC, Intel Xeon).", "HSE06 band edges of a bulk crystal in our DFT code, 2 runs (2 to 5 atoms): 9 to 11 s each on 16 vCPUs (Intel Xeon).", "r²SCAN+rVV10 relaxation of a slab in our DFT code, 3 runs (88 to 238 atoms): 123 to 1,985 s each on 16 vCPUs (AMD EPYC, Intel Xeon).", "r²SCAN+rVV10 single point of a slab in our DFT code, 3 runs (88 to 238 atoms): 149 to 777 s each on 16 vCPUs (AMD EPYC)."]}